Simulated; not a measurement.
{"material": "amorphous Si₅₉Sr₂₈Al₁₃ oxynitride with 21% N", "family": "silicate, aluminate and oxynitride glasses", "design": {"Al": 13, "Mg": 0, "Sr": 28, "La": 0, "Y": 0, "Sc": 0, "Ta": 0, "Ti": 0, "nitrogen": 21}, "nominal_atomic_percent": {"Si": 23.62, "Sr": 11.21, "Al": 5.21, "O": 47.37, "N": 12.59}, "method": "One small cell of this glass, which a learned potential quenched from the melt. r²SCAN in the DFT code relaxed the atoms without spin, in a cell whose volume the potential had set, and HSE06 was run on the result. A gap lies between a cell's highest filled and lowest empty levels at Γ, so tail and defect states count. The formation energy is from the elements' crystals and O₂ and N₂ molecules, with no correction. The quench is many orders of magnitude faster than any real melt's, and the glass has no hydrogen or pores, so a deposited film may be denser or lighter. This composition may crystallise, unmix or lose nitrogen when it is really melted.", "check_against_measurements": "None of these values has been checked against measurements.", "atoms_in_the_cell": {"Al": 4, "N": 10, "O": 38, "Si": 19, "Sr": 9}, "shows_crystalline_order": false, "formation_energy_ev_per_atom": -2.64, "r2scan_gap_ev": 3.781, "hse06_gap_ev": 4.722, "relaxation": {"converged": true, "steps": 7, "energy_change_ev": -0.133, "largest_force_left_ev_per_angstrom": 0.037}, "structure_from_the_learned_potential": {"cubic_cell_side_angstrom": 10.43, "positions_angstrom": {"Al": [[10.059, 9.771, 0.067], [5.798, 3.162, 9.006], [3.495, 7.923, 10.393], [9.285, 5.674, 6.674]], "N": [[1.404, 8.456, 6.485], [9.16, 8.448, 9.427], [2.661, 3.64, 5.716], [2.639, 7.879, 8.658], [9.046, 9.262, 6.471], [0.196, 9.966, 4.067], [10.038, 0.424, 8.881], [2.392, 0.259, 8.411], [0.048, 6.335, 7.979], [3.785, 9.779, 0.331]], "O": [[5.03, 5.03, 6.207], [5.455, 1.471, 9.291], [2.387, 1.923, 0.091], [8.437, 5.852, 9.875], [2.628, 5.946, 6.925], [7.578, 0.133, 8.362], [7.102, 3.712, 4.922], [2.641, 0.529, 4.066], [5.075, 7.169, 10.414], [10.224, 4.369, 5.919], [9.086, 3.754, 1.253], [3.888, 9.134, 6.343], [3.504, 6.071, 4.35], [6.974, 3.618, 10.238], [0.49, 2.276, 4.737], [5.379, 1.031, 2.119], [8.404, 1.026, 3.557], [9.128, 9.831, 1.609], [0.91, 2.603, 7.514], [6.423, 3.072, 7.359], [8.819, 6.794, 5.368], [3.481, 3.185, 2.296], [8.166, 8.794, 3.889], [6.517, 8.263, 6.031], [0.604, 5.998, 2.786], [1.657, 4.32, 0.878], [5.168, 8.804, 2.422], [4.584, 4.37, 9.267], [2.684, 6.832, 1.216], [5.467, 9.356, 8.163], [6.425, 9.956, 0.264], [7.558, 5.355, 7.066], [0.382, 6.573, 0.186], [0.635, 0.483, 6.422], [7.178, 5.458, 1.749], [1.266, 9.925, 0.489], [1.067, 1.89, 2.339], [5.884, 0.444, 5.81]], "Si": [[1.165, 1.064, 3.799], [0.886, 0.984, 7.933], [8.964, 9.677, 8.215], [3.41, 5.144, 5.637], [9.089, 10.041, 3.261], [7.984, 4.677, 0.552], [1.561, 7.059, 7.533], [5.484, 9.509, 6.49], [1.293, 5.923, 1.371], [2.158, 2.808, 1.504], [2.499, 0.27, 10.196], [5.07, 10.059, 1.418], [0.231, 9.494, 5.781], [8.077, 8.224, 5.442], [6.142, 0.045, 9.154], [6.529, 4.313, 6.3], [1.052, 3.279, 5.918], [9.719, 6.822, 9.45], [2.688, 9.201, 7.527]], "Sr": [[2.956, 8.287, 3.619], [2.324, 4.101, 8.817], [7.593, 1.692, 1.375], [7.193, 7.848, 1.345], [4.499, 1.994, 4.223], [4.707, 5.137, 1.345], [8.013, 1.58, 5.919], [5.465, 6.58, 8.19], [9.176, 4.66, 3.542]]}}, "structure_relaxed_by_dft": {"cubic_cell_side_angstrom": 10.43, "positions_angstrom": {"Al": [[10.072, 9.737, 0.076], [5.798, 3.16, 8.975], [3.524, 7.925, 10.415], [9.271, 5.682, 6.665]], "N": [[1.416, 8.477, 6.514], [9.163, 8.431, 9.443], [2.638, 3.655, 5.755], [2.661, 7.892, 8.675], [9.072, 9.268, 6.476], [0.173, 10.002, 4.076], [10.028, 0.395, 8.886], [2.369, 0.27, 8.431], [0.048, 6.347, 7.964], [3.791, 9.782, 0.352]], "O": [[5.027, 4.988, 6.182], [5.501, 1.466, 9.284], [2.402, 1.924, 0.119], [8.458, 5.834, 9.873], [2.651, 5.956, 6.967], [7.554, 0.059, 8.335], [7.104, 3.711, 4.903], [2.639, 0.533, 4.087], [5.097, 7.15, 10.393], [10.208, 4.382, 5.918], [9.084, 3.743, 1.236], [3.89, 9.145, 6.333], [3.478, 6.098, 4.391], [6.956, 3.639, 10.222], [0.483, 2.281, 4.75], [5.408, 1.073, 2.083], [8.378, 1.041, 3.517], [9.125, 9.81, 1.616], [0.836, 2.6, 7.524], [6.439, 3.067, 7.337], [8.814, 6.817, 5.364], [3.471, 3.182, 2.331], [8.143, 8.829, 3.911], [6.527, 8.284, 6.07], [0.609, 5.996, 2.772], [1.667, 4.314, 0.879], [5.192, 8.833, 2.425], [4.562, 4.351, 9.221], [2.709, 6.807, 1.201], [5.391, 9.371, 8.188], [6.432, 9.938, 0.259], [7.549, 5.354, 7.053], [0.398, 6.578, 0.183], [0.669, 0.479, 6.42], [7.183, 5.457, 1.726], [1.267, 9.937, 0.504], [1.074, 1.884, 2.357], [5.887, 0.446, 5.818]], "Si": [[1.174, 1.078, 3.817], [0.864, 0.986, 7.932], [8.964, 9.648, 8.218], [3.399, 5.149, 5.653], [9.072, 10.056, 3.257], [7.982, 4.666, 0.542], [1.578, 7.071, 7.545], [5.482, 9.53, 6.516], [1.314, 5.921, 1.374], [2.16, 2.815, 1.531], [2.506, 0.275, 10.22], [5.085, 10.09, 1.422], [0.248, 9.504, 5.774], [8.076, 8.25, 5.456], [6.138, 0.024, 9.162], [6.534, 4.303, 6.28], [1.029, 3.29, 5.925], [9.729, 6.802, 9.453], [2.703, 9.215, 7.543]], "Sr": [[3.024, 8.299, 3.647], [2.311, 4.055, 8.812], [7.645, 1.671, 1.294], [7.155, 7.821, 1.309], [4.51, 1.991, 4.222], [4.712, 5.077, 1.301], [8.019, 1.593, 5.902], [5.345, 6.567, 8.153], [9.174, 4.669, 3.499]]}}, "run_times": ["a learned potential's quench at 7 K/ps in LAMMPS, 4 melts to a run, 4 runs (400 to 402 atoms): 3,430 to 4,405 s each on 4 vCPUs (AMD EPYC).", "a learned potential's quench of 6 small cells in LAMMPS (80 atoms): 447 s on 4 vCPUs (AMD EPYC).", "r²SCAN relaxation, 6 runs (80 atoms): 27 to 94 s each on 16 vCPUs (AMD EPYC, Intel Xeon).", "r²SCAN single point, 6 runs (80 atoms): 9 to 18 s each on 16 vCPUs (AMD EPYC, Intel Xeon).", "HSE06 single point, 6 runs (80 atoms): 18 to 21 s each on 16 vCPUs (AMD EPYC, Intel Xeon)."]}